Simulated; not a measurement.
{"formula": "Nb3Mn8In", "space_group": "Cm", "property": "orbital make-up of the electronic states", "method": {"name": "r²SCAN, with Löwdin's projections of the states", "program": "our DFT code", "known_error": "In our tests on 61 crystals, our DFT code and VASP agreed within 0.05 eV on a centre and 1 point on a share nine times in ten, but another choice of orbitals often changes a share by 10 to 60% of itself, and typically moves a centre by 0.1 eV, or by 0.3 for an early metal's d and 0.7 for a metal's p."}, "notes": ["Our DFT code projects the states on free atoms' orbitals, made orthogonal by Löwdin's method, and our own script averages over energy, so counts and shares are approximate.", "A shell's centre is the mean energy of the middle 80% of its filled states, over all its element's atoms, and its marks are the means around their 10% and 90% points. Its count includes its share of the bonds, so a formally empty shell has one too.", "Energies are from the Fermi level, and states are counted down to −12 eV, or −17 for Nb 4d, In 5s and In 5p. A shell may have gaps between its marks, so its centre is a mean and needn't be a level. Weight in a distant band can pull a mark far out, and the centre too.", "Densities of states are of both spins, and are converged to about 5%, except beside narrow peaks and in dips. Those at the Fermi level are averaged over about 0.1 eV, so beside a steep edge they take in its tail.", "The rest of the states lies in shells that aren't named, such as most elements' outer s, or in no orbital, as between the atoms. Most metals' empty p shells aren't projected on, so their neighbours' counts and shares take in part of that weight.", "These states are calculated without spin–orbit coupling, which would split In 5p.", "The remaining notes are on the crystal's structure and ground state.", "A non-collinear magnetic order, of which none was calculated, may be lower.", "r²SCAN can give a metal moments that are too large, or that the real one lacks, and can choose the wrong order.", "r²SCAN's large moments on Mn made several metals' volumes over 5% too large in our tests."], "structure": {"cell": {"a": 8.684, "b": 5.135, "c": 8.075, "beta": 90.47}, "sites": [["Nb", "2a", 0, 0, 0], ["Nb", "2a", 0.0036, 0, 0.6548], ["Nb", "2a", 0.3158, 0, 0.1417], ["Mn", "2a", 0.4902, 0, 0.8276], ["Mn", "2a", 0.6587, 0, 0.073], ["Mn", "2a", 0.6679, 0, 0.576], ["Mn", "2a", 0.8394, 0, 0.3153], ["Mn", "4b", 0.0768, 0.247, 0.3229], ["Mn", "4b", 0.2499, 0.2477, 0.8303], ["In", "2a", 0.3287, 0, 0.513]], "relaxed_in": "r²SCAN", "starting_structure": "a guess, made by putting other elements into another crystal's structure, and relaxing or resizing it with learned potentials"}, "values": {"filled_shells": {"Nb 4d": {"electrons_per_atom": 4.4, "centre_eV": -2.0, "lower_mark_eV": -4.4, "upper_mark_eV": -0.5}, "Mn 3d": {"electrons_per_atom": 5.7, "centre_eV": -2.91, "lower_mark_eV": -4.3, "upper_mark_eV": -0.9}, "In 5s": {"electrons_per_atom": 1.2, "centre_eV": -6.63, "lower_mark_eV": -8.3, "upper_mark_eV": -2.3}, "In 5p": {"electrons_per_atom": 2.8, "centre_eV": -3.29, "lower_mark_eV": -5.7, "upper_mark_eV": -0.9}}, "states_at_the_fermi_level_per_eV_per_atom": 0.81, "mean_states_per_eV_per_atom_in_ranges_from_the_fermi_level": {"−1.5 to 0 eV": 0.95, "−0.3 to 0 eV": 0.62, "0 to 0.3 eV": 0.77, "0 to 1.5 eV": 1.03}, "shares_at_the_fermi_level_percent": {"Mn 3d": 51, "Nb 4d": 33, "In 5p": 2, "the rest": 14}, "states_at_the_fermi_level_per_eV_per_atom_of_its_element": {"Nb 4d": 1.07, "Mn 3d": 0.62, "In 5s": 0.025, "In 5p": 0.2}}, "ground_state": {"method": "r²SCAN", "program": "our DFT code", "energy_above_hull_meV_per_atom": 14, "magnetic_order": "antiferromagnetic"}, "notes_on_the_results": {"notes": ["Within 1.5 eV of the Fermi level the density of states, per eV and atom and averaged over about 0.1 eV, is highest (1.39) at the upper end of that range. Within 1.5 eV of the Fermi level it is lowest (0.54) at −0.20 eV.", "The remaining notes are on the crystal's structure and ground state.", "The crystal's relaxation began in space group P3m1 with 12 atoms in the primitive cell, and didn't keep that symmetry."]}, "run_times": {"this_property": ["Our DFT code, r²SCAN single point with density of states (24 atoms, 140 k-points, 832-point k-mesh for the density of states, spin-polarised): 11 min on 16 vCPUs (Intel Xeon)."]}}